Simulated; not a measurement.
{"material": "Cmc2₁ Gd₃GaO₆(110) on Cmce Ba₂PdF₆(111)", "family": "junctions of semiconductors and insulators", "design": {"substrate": "Ba2PdF6", "film": "Gd3GaO6", "fit": 1}, "method": "One abrupt interface between two stoichiometric slabs in vacuum, at 0 K, with the film strained to the substrate. Indices are on the axes of each space group's standard setting. Each crystal was relaxed beforehand in r²SCAN+rVV10 in VASP. The learned potential PET-MAD ranked its faces and endings, and with D3 chose the arrangement, and but for magnetic metals and some other magnets set the film's thinning and inner displacements and each slab's far face, which DFT holds as they are. r²SCAN+rVV10 in our DFT code (PAW, 480 eV, dipole correction) relaxed up to 6 Å on each side of the interface, and the same atoms of each slab alone, for up to three pairs of endings. The values are those of the pair with the highest work of separation less the cost of its two cuts, which is the potential's less what the bare slabs gain in DFT. Band edges are those of the unstrained bulk crystals in HSE06, plus any spin–orbit shift from r²SCAN in VASP, lined up by the atoms' potentials in each slab's middle, and followed to the interface along any field there.", "check_against_measurements": {"summary": "The valence offsets were compared with published measurements on 103 pairs, whatever face was measured, and the conduction offsets on 40, many of them derived from measured gaps. They were 0.91 and 0.93 eV off (root mean square). Half of the valence offsets were within 0.38 eV, but 19 missed by over 1 eV, and the worst by 3.9 eV. Sorted afterwards, those with a face that is said to be made neutral by a partly filled plane, or with a warning of a field, did no better than predicting no change, and those with a gap of over 6 eV were about 1.2 eV off. The work and the dipole are unchecked. About a fifth of the library was added after this comparison: most of its magnets, ordered alloys and semimetals, every crystal of over 24 atoms, and those with Pr, Nd or a noble gas.", "properties": {"valence offset": {"bar": "missed, with a mean error in a change of 0.92 eV, against a bar of 0.35 and 1.76 for predicting no change", "least_change_taken_as_resolved": "0.95 eV"}, "conduction offset": {"bar": "missed, with a mean error in a change of 0.70 eV, against a bar of 0.35 and 1.42 for predicting no change", "least_change_taken_as_resolved": "0.95 eV"}}}, "known_limit": "Where our DFT code holds a lanthanide's 4f shell in the core, it uses pslibrary's PAW files with an added f projector. That projector was set by agreement with VASP, so a repeat in VASP isn't wholly independent. Our DFT code often warns that a k-mesh, which is shifted off Γ, lacks the crystal's symmetry. For 107 bulk crystals with that warning, the HSE06 gaps were within 0.1 eV of VASP's. Its effect on the slabs is untested.", "warnings": ["The 4f electrons of Gd are held in the core, as for a trivalent atom, by pslibrary's PAW files with an added f projector that was set by agreement with VASP.", "Nothing tests how far the two crystals would react in time, or whether this interface could be grown. Other faces, endings or oxygen contents can give very different values."], "caution": "Some of these results are doubtful; see the notes after them.", "substrate": {"formula": "Ba2PdF6", "space_group": "Cmce", "lattice_lengths_A": [17.05, 6.141, 6.14], "face": "(111)", "cells_in_the_ending": 1, "outer_planes_before_relaxing": "F, Ba at 0.4 Å, BaF at 1.6 Å, F₂ at 2.1 Å (the cut goes through a plane of F₃, and leaves it partly filled, with F)", "on_the_relaxed_bare_face": "each element's outermost atom lies at a depth of 0.0 Å for F, 0.1 Å for Ba and 1.6 Å for Pd", "hse06_gap_eV": 4.02, "r2scan_rvv10_gap_without_spin_orbit_coupling_eV": 2.19, "spin_orbit_coupling_included": true, "bare_ionisation_energy_eV": 5.6, "bare_electron_affinity_eV": 1.58}, "film": {"formula": "Gd3GaO6", "space_group": "Cmc2_1", "lattice_lengths_A": [8.907, 11.164, 5.448], "face": "(110)", "cells_in_the_ending": 1, "outer_planes_before_relaxing": "O, GdO at 0.4 Å, GaO at 1.2 Å, GdO at 1.9 Å", "on_the_relaxed_bare_face": "each element's outermost atom lies at a depth of 0.0 Å for O, 0.3 Å for Gd and 0.8 Å for Ga", "note": "The lattice lengths are the unstrained crystal's, and the bare levels the strained film's.", "hse06_gap_eV": 5.33, "r2scan_rvv10_gap_without_spin_orbit_coupling_eV": 4.24, "spin_orbit_coupling_included": true, "bare_ionisation_energy_eV": 6.16, "bare_electron_affinity_eV": 0.84}, "fit": "2 cells of Gd₃GaO₆(110) on 1 of Ba₂PdF₆(111), with [1-1-2] along [01-1], in 76.4 Å² and 210 atoms; the film is strained by +1.7% and −3.4% in the plane and +1.2% along its normal", "values": {"valence_offset_eV": 0.46, "conduction_offset_eV": 1.76, "work_of_separation_J_per_m2": 1.19, "shortest_distance_across_A": 2.35, "interface_dipole_eV": 1.02, "alignment": "staggered (type II), with the lower conduction edge in Ba₂PdF₆ and the higher valence edge in Gd₃GaO₆"}, "standard_errors": {}, "definitions": {"valence_offset_eV": "The film's valence edge less the substrate's.", "conduction_offset_eV": "The film's conduction edge less the substrate's.", "work_of_separation_J_per_m2": "The energy to part the interface into two relaxed slabs, with the film still strained.", "shortest_distance_across_A": "The shortest distance between an atom of the substrate and one of the film.", "interface_dipole_eV": "How far joining raises the film's levels against the substrate's, from where a common vacuum level puts them."}, "search": ["the learned potential PET-MAD, with D3's dispersion, relaxed 32 placings, and has a work of separation of 1.23 J/m² for this one", "Ba₂PdF₆ ends, before relaxing and in one cell of its face, in F, Ba at 0.4 Å, BaF at 1.6 Å, F₂ at 2.1 Å (the cut goes through a plane of F₃, and leaves it partly filled, with F)", "Gd₃GaO₆ ends, before relaxing and in one cell of its face, in O, GdO at 0.4 Å, GaO at 1.2 Å, GdO at 1.9 Å", "the potential has no spin, and was given Y in place of Gd"], "other_endings": [], "bonding": "shortest distance across 2.35 Å (Gd–F, the film's atom first); contacts within 1.17 times their covalent radii and 0.7 Å of both atoms' shortest: Gd–F 6.5 per nm² at 2.35–2.61 Å, O–Ba 6.5 per nm² at 2.49–2.97 Å", "structure": {"cell_A": [[8.684, 0.0, 0.0], [2.171, 8.797, 0.0], [0.0, 0.0, 56.0]], "symbols": "F Ba F Ba F F F F Pd Pd F F F F F Ba Ba F F Ba Ba F F F F F Pd Pd F F F F F Ba Ba F F Ba Ba F F F F F Pd Pd F F F F F Ba Ba F F Ba Ba F F F F F Pd Pd F F F F F Ba Ba F F Ba Ba F F F F F Pd Pd F F F F Ba F Ba F O Gd O Ga O Gd O O Gd O O Gd O O Gd O Ga O Gd O O Gd O Ga O Gd O O Gd O O Gd O O Gd O Ga O Gd O O Gd O Ga O Gd O O Gd O O Gd O O Gd O Ga O Gd O O Gd O Ga O Gd O O Gd O O Gd O O Gd O Ga O Gd O O Gd O Ga O Gd O O Gd O O Gd O O Gd O Ga O Gd O O Gd O Ga O Gd O O Gd O O Gd O O Gd O Ga O Gd O", "substrate_atoms": 90, "positions_from_the_learned_potential_A": [[8.62, 0.27, 6.63], [7.52, 2.34, 7.33], [8.84, 2.37, 9.46], [10.23, 7.18, 8.25], [6.55, 0.36, 8.49], [8.72, 4.77, 7.73], [3.13, 2.82, 9.2], [5.94, 3.01, 9.26], [4.42, 4.26, 9.56], [8.86, 4.38, 9.72], [2.95, 5.58, 9.8], [5.7, 5.68, 9.9], [9.13, 4.02, 11.59], [6.43, 8.58, 10.81], [2.21, 8.42, 10.48], [2.16, 1.2, 11.01], [6.43, 1.03, 11.02], [8.8, 6.3, 10.25], [4.34, 2.24, 12.1], [2.17, 6.36, 12.32], [6.5, 6.44, 12.25], [4.3, 7.89, 12.68], [8.7, 7.83, 12.76], [4.35, 4.92, 12.81], [7.29, 1.86, 13.46], [1.39, 1.85, 13.46], [8.69, 3.21, 13.81], [4.34, 3.21, 13.81], [7.29, 4.58, 14.15], [1.39, 4.57, 14.16], [4.35, 1.51, 14.81], [2.2, 7.35, 14.84], [6.49, 7.34, 14.88], [6.52, 0.03, 15.24], [2.17, 0.03, 15.24], [4.35, 4.23, 15.5], [8.68, 1.13, 16.32], [6.52, 5.33, 16.59], [2.17, 5.33, 16.59], [8.71, 6.82, 16.94], [4.32, 6.8, 16.99], [8.68, 3.85, 17.01], [2.95, 0.78, 17.67], [5.74, 0.78, 17.67], [4.34, 2.14, 18.01], [8.69, 2.14, 18.01], [2.95, 3.5, 18.36], [5.74, 3.5, 18.36], [8.69, 0.44, 19.02], [6.54, 6.28, 19.04], [2.15, 6.27, 19.09], [4.34, 7.76, 19.44], [8.69, 7.76, 19.44], [8.69, 3.16, 19.71], [4.34, 0.05, 20.53], [2.17, 4.26, 20.79], [6.51, 4.26, 20.79], [4.37, 5.74, 21.15], [8.66, 5.73, 21.19], [4.34, 2.78, 21.22], [9.46, 8.51, 21.87], [3.56, 8.51, 21.88], [8.68, 1.07, 22.22], [4.34, 1.07, 22.22], [7.29, 2.43, 22.57], [1.39, 2.43, 22.57], [6.46, 8.17, 23.26], [2.21, 5.26, 23.33], [6.49, 5.24, 23.31], [8.68, 6.73, 23.62], [4.36, 6.65, 23.83], [4.3, 2.1, 23.92], [2.35, 7.5, 25.51], [6.62, 3.15, 24.88], [2.05, 3.2, 24.99], [8.63, 4.74, 25.3], [4.49, 4.45, 25.45], [8.61, 1.36, 24.93], [5.24, 7.26, 26.98], [7.82, 7.63, 25.94], [4.25, 0.03, 26.64], [0.28, 0.38, 26.57], [2.85, 1.3, 27.2], [5.5, 1.57, 26.59], [2.96, 8.14, 28.23], [2.22, 4.76, 27.01], [9.41, 6.65, 27.69], [8.8, 2.19, 27.41], [4.13, 3.44, 27.95], [7.83, 4.96, 28.84], [6.74, 3.94, 49.37], [7.78, 5.82, 49.08], [9.82, 6.36, 49.12], [10.5, 7.99, 48.62], [3.96, 4.99, 48.31], [7.85, 2.67, 47.72], [1.41, 2.84, 47.83], [8.31, 4.86, 47.25], [1.88, 5.07, 47.16], [2.51, 7.32, 46.94], [8.42, 1.58, 45.82], [2.08, 1.78, 45.64], [2.75, 3.92, 45.44], [9.67, 5.99, 45.11], [10.33, 8.11, 45.03], [7.11, 4.11, 44.4], [8.01, 2.51, 44.27], [1.07, 2.64, 43.64], [1.84, 4.79, 43.52], [4.18, 5.46, 43.21], [2.07, 7.29, 42.61], [6.51, 5.03, 42.3], [8.73, 5.35, 42.16], [9.24, 7.05, 41.54], [2.58, 4.01, 41.38], [3.49, 6.13, 40.81], [8.95, 1.87, 40.64], [7.07, 3.9, 40.39], [9.3, 4.09, 40.09], [10.02, 6.45, 39.95], [3.92, 5.01, 38.82], [0.86, 0.78, 38.67], [1.56, 2.94, 38.38], [8.47, 5.01, 38.13], [9.11, 7.15, 37.97], [2.63, 7.54, 37.38], [3.54, 5.93, 37.23], [8.55, 1.66, 36.59], [9.32, 3.81, 36.47], [2.98, 4.49, 36.16], [9.55, 6.31, 35.56], [10.73, 8.45, 35.25], [7.52, 4.38, 35.11], [8.03, 6.07, 34.5], [1.4, 3.06, 34.39], [2.3, 5.2, 33.81], [4.52, 5.34, 33.68], [2.62, 7.34, 33.32], [8.08, 3.1, 33.11], [8.81, 5.44, 32.94], [2.79, 4.06, 31.95], [5.09, 4.24, 31.7], [9.06, 1.94, 31.49], [7.24, 3.97, 31.17], [7.87, 6.19, 30.99], [10.04, 6.47, 30.36], [2.33, 4.93, 30.35], [4.05, 5.25, 29.7], [8.29, 2.81, 29.58], [1.76, 3.37, 29.52], [3.48, 8.34, 49.37], [2.35, 1.42, 49.08], [4.39, 1.96, 49.12], [5.08, 3.59, 48.62], [7.21, 0.59, 48.31], [4.59, 7.06, 47.72], [6.84, 7.24, 47.83], [2.89, 0.46, 47.25], [5.14, 0.67, 47.16], [5.77, 2.92, 46.94], [5.17, 5.98, 45.82], [7.51, 6.18, 45.64], [8.18, 8.32, 45.44], [4.24, 1.6, 45.11], [4.9, 3.71, 45.03], [3.85, 8.51, 44.4], [4.75, 6.91, 44.27], [6.5, 7.04, 43.64], [5.1, 0.39, 43.52], [7.44, 1.06, 43.21], [5.33, 2.89, 42.61], [1.08, 0.63, 42.3], [3.3, 0.96, 42.16], [3.81, 2.65, 41.54], [8.01, 8.41, 41.38], [6.75, 1.73, 40.81], [5.7, 6.27, 40.64], [3.82, 8.3, 40.39], [6.04, 8.49, 40.09], [4.59, 2.05, 39.95], [7.18, 0.61, 38.82], [6.29, 5.18, 38.67], [6.99, 7.34, 38.38], [3.04, 0.61, 38.13], [3.68, 2.75, 37.97], [5.89, 3.14, 37.38], [6.8, 1.53, 37.23], [5.29, 6.06, 36.59], [6.06, 8.21, 36.47], [6.23, 0.09, 36.16], [4.12, 1.91, 35.56], [5.31, 4.05, 35.25], [4.27, 8.78, 35.11], [2.6, 1.68, 34.54], [6.82, 7.45, 34.38], [5.56, 0.74, 33.76], [7.74, 0.89, 33.65], [5.83, 2.91, 33.39], [4.84, 7.53, 33.04], [3.38, 1.02, 32.99], [8.16, 8.43, 31.83], [10.48, 8.61, 31.57], [5.75, 6.36, 31.42], [4.06, 8.5, 30.97], [2.52, 1.87, 31.14], [4.6, 2.08, 30.29], [5.58, 0.51, 30.18], [7.3, 0.84, 29.67], [4.89, 7.26, 29.42], [7.05, 7.78, 29.37]], "relaxed_positions_A": [[8.62, 0.27, 6.63], [7.52, 2.34, 7.33], [8.84, 2.37, 9.46], [10.23, 7.18, 8.25], [6.55, 0.36, 8.49], [8.72, 4.77, 7.73], [3.13, 2.82, 9.2], [5.94, 3.01, 9.26], [4.42, 4.26, 9.56], [8.86, 4.38, 9.72], [2.95, 5.58, 9.8], [5.7, 5.68, 9.9], [9.13, 4.02, 11.59], [6.43, 8.58, 10.81], [2.21, 8.42, 10.48], [2.16, 1.2, 11.01], [6.43, 1.03, 11.02], [8.8, 6.3, 10.25], [4.34, 2.24, 12.1], [2.17, 6.36, 12.32], [6.5, 6.44, 12.25], [4.3, 7.89, 12.68], [8.7, 7.83, 12.76], [4.35, 4.92, 12.81], [7.29, 1.86, 13.46], [1.39, 1.85, 13.46], [8.69, 3.21, 13.81], [4.34, 3.21, 13.81], [7.29, 4.58, 14.15], [1.39, 4.57, 14.16], [4.35, 1.51, 14.81], [2.2, 7.35, 14.84], [6.49, 7.34, 14.88], [6.52, 0.03, 15.24], [2.17, 0.03, 15.24], [4.35, 4.23, 15.5], [8.68, 1.13, 16.32], [6.52, 5.33, 16.59], [2.17, 5.33, 16.59], [8.71, 6.82, 16.94], [4.32, 6.8, 16.99], [8.68, 3.85, 17.01], [2.95, 0.78, 17.67], [5.74, 0.78, 17.67], [4.34, 2.14, 18.01], [8.69, 2.14, 18.01], [2.95, 3.5, 18.36], [5.74, 3.5, 18.36], [8.69, 0.44, 19.02], [6.54, 6.28, 19.04], [2.15, 6.27, 19.09], [4.34, 7.76, 19.44], [8.69, 7.76, 19.44], [8.69, 3.16, 19.71], [4.34, 0.05, 20.53], [2.17, 4.26, 20.79], [6.51, 4.26, 20.79], [4.37, 5.74, 21.15], [8.66, 5.73, 21.19], [4.34, 2.78, 21.22], [9.46, 8.51, 21.87], [3.56, 8.51, 21.88], [8.68, 1.07, 22.22], [4.34, 1.07, 22.22], [7.29, 2.43, 22.57], [1.39, 2.43, 22.57], [6.47, 8.16, 23.23], [2.23, 5.26, 23.3], [6.47, 5.24, 23.29], [8.69, 6.71, 23.63], [4.37, 6.65, 23.91], [4.28, 2.1, 23.9], [2.3, 7.51, 25.46], [6.58, 3.14, 24.89], [2.02, 3.23, 25.02], [8.6, 4.68, 25.19], [4.45, 4.43, 25.45], [8.57, 1.38, 24.86], [5.19, 7.25, 26.81], [7.79, 7.6, 25.91], [4.22, 0.01, 26.59], [0.3, 0.41, 26.5], [2.8, 1.3, 27.07], [5.49, 1.54, 26.6], [3.02, 8.19, 28.16], [2.17, 4.86, 27.0], [9.4, 6.81, 27.78], [8.84, 2.21, 27.33], [4.04, 3.41, 27.96], [7.84, 4.99, 28.83], [6.76, 3.93, 49.45], [7.8, 5.81, 49.16], [9.84, 6.35, 49.2], [10.53, 7.97, 48.7], [3.98, 4.98, 48.39], [7.87, 2.65, 47.8], [1.43, 2.82, 47.91], [8.33, 4.84, 47.33], [1.9, 5.05, 47.24], [2.53, 7.31, 47.02], [8.44, 1.57, 45.9], [2.1, 1.77, 45.72], [2.77, 3.91, 45.52], [9.69, 5.98, 45.19], [10.35, 8.1, 45.11], [7.13, 4.1, 44.48], [8.03, 2.5, 44.35], [1.09, 2.62, 43.72], [1.86, 4.78, 43.6], [4.2, 5.45, 43.29], [2.09, 7.27, 42.69], [6.53, 5.01, 42.38], [8.75, 5.34, 42.24], [9.26, 7.04, 41.62], [2.6, 4.0, 41.46], [3.51, 6.12, 40.89], [8.97, 1.86, 40.72], [7.09, 3.88, 40.47], [9.32, 4.08, 40.17], [10.04, 6.43, 40.03], [3.94, 5.0, 38.9], [0.88, 0.77, 38.75], [1.58, 2.93, 38.46], [8.49, 4.99, 38.21], [9.13, 7.14, 38.05], [2.65, 7.53, 37.46], [3.56, 5.92, 37.31], [8.57, 1.65, 36.67], [9.34, 3.8, 36.55], [3.0, 4.47, 36.24], [9.57, 6.3, 35.64], [10.75, 8.43, 35.33], [7.54, 4.36, 35.19], [8.05, 6.06, 34.58], [1.42, 3.02, 34.42], [2.31, 5.18, 33.89], [4.53, 5.32, 33.69], [2.64, 7.33, 33.36], [8.1, 3.09, 33.14], [8.81, 5.46, 32.99], [2.75, 4.07, 31.95], [5.09, 4.22, 31.72], [9.04, 1.93, 31.46], [7.26, 3.97, 31.18], [7.88, 6.17, 31.01], [10.08, 6.48, 30.36], [2.33, 4.92, 30.34], [4.04, 5.21, 29.67], [8.27, 2.79, 29.55], [1.77, 3.36, 29.49], [3.5, 8.33, 49.45], [2.37, 1.41, 49.16], [4.41, 1.95, 49.2], [5.1, 3.58, 48.7], [7.23, 0.58, 48.39], [4.61, 7.05, 47.8], [6.86, 7.22, 47.91], [2.91, 0.44, 47.33], [5.16, 0.65, 47.24], [5.79, 2.91, 47.02], [5.19, 5.96, 45.9], [7.53, 6.16, 45.72], [8.2, 8.31, 45.52], [4.26, 1.58, 45.19], [4.92, 3.7, 45.11], [3.87, 8.5, 44.48], [4.77, 6.89, 44.35], [6.52, 7.02, 43.72], [5.12, 0.38, 43.6], [7.46, 1.05, 43.29], [5.35, 2.87, 42.69], [1.1, 0.61, 42.38], [3.32, 0.94, 42.24], [3.83, 2.64, 41.62], [8.03, 8.39, 41.46], [6.77, 1.72, 40.89], [5.72, 6.26, 40.72], [3.84, 8.28, 40.47], [6.06, 8.48, 40.17], [4.61, 2.03, 40.03], [7.2, 0.6, 38.9], [6.31, 5.17, 38.75], [7.01, 7.32, 38.46], [3.06, 0.59, 38.21], [3.7, 2.74, 38.05], [5.91, 3.13, 37.46], [6.82, 1.52, 37.31], [5.31, 6.05, 36.67], [6.08, 8.2, 36.55], [6.25, 0.07, 36.24], [4.14, 1.9, 35.64], [5.33, 4.04, 35.33], [4.29, 8.76, 35.19], [2.62, 1.66, 34.62], [6.83, 7.41, 34.41], [5.57, 0.73, 33.84], [7.76, 0.87, 33.66], [5.85, 2.91, 33.43], [4.86, 7.52, 33.07], [3.39, 1.04, 33.04], [8.12, 8.45, 31.83], [10.48, 8.59, 31.61], [5.73, 6.35, 31.38], [4.06, 8.48, 30.98], [2.54, 1.86, 31.15], [4.64, 2.1, 30.26], [5.59, 0.51, 30.16], [7.31, 0.77, 29.59], [4.88, 7.24, 29.4], [7.06, 7.8, 29.31]], "largest_force_eV_per_A": 0.02}, "notes_on_the_results": {"warnings": ["Ba₂PdF₆'s bare levels, and so the dipole, are those of its partly filled plane, and may be far from a real surface's. So may the line-up, where the crystals hardly bond.", "The joined cell has rearranged, moving an atom of Ba in Ba₂PdF₆ by 2.6 Å, and another search could end elsewhere.", "The crystals have begun to react or mix, and the values include that. These atoms have lost at least half of their shortest bonds to their own crystal, and are bonded to the other: 1 F of Ba₂PdF₆ (from Ba to Gd).", "Alone, the slab of Ba₂PdF₆ has rearranged, moving an atom of Ba by 3.0 Å, much as in the joined cell. Its bare levels are that slab's, and the work is measured against it."]}, "run_times": ["structure search with the learned potential PET-MAD and D3 (210 atoms): 711 s on 16 vCPUs (AMD EPYC).", "r²SCAN+rVV10 potentials and edges of a bulk crystal in our DFT code (18 atoms): 8 s on 16 vCPUs (AMD EPYC).", "HSE06 band edges of a bulk crystal in our DFT code (18 atoms): 13 s on 16 vCPUs (AMD EPYC).", "r²SCAN+rVV10 potentials and edges of a bulk crystal in our DFT code (20 atoms): 8 s on 16 vCPUs (AMD EPYC).", "HSE06 band edges of a bulk crystal in our DFT code (20 atoms): 67 s on 60 vCPUs (AMD EPYC).", "r²SCAN+rVV10 relaxation of a slab in our DFT code, 4 runs (120 to 210 atoms): 827 to 13,332 s each on 16 vCPUs (Intel Xeon).", "r²SCAN+rVV10 single point of a slab in our DFT code (210 atoms): 3,672 s on 60 vCPUs (Intel Xeon).", "r²SCAN+rVV10 relaxation of a slab in our DFT code (90 atoms): 96 s on 16 vCPUs (Intel Xeon).", "r²SCAN+rVV10 single point of a slab in our DFT code (90 atoms): 179 s on 16 vCPUs (Intel Xeon).", "r²SCAN+rVV10 single point of a slab in our DFT code (120 atoms): 691 s on 16 vCPUs (Intel Xeon)."]}